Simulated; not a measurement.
{"series": "Wet etching by HF₂⁻, with 3 further water molecules: Si–H, with F or SiH₃ on the centre", "what_changes": "the number of SiH₃ groups on the centre", "about": "These values are gathered from the members' own records, and the series may have further members that aren't given here. A pair of members is compared in the methods that have both. The methods disagree on it if two put it in opposite orders, each by more than any stated margin, and it's otherwise too close to tell if one is within that margin. Signs are counted likewise. A percentage is null where the mean size is within the margin. Agreement between methods doesn't show that they're right.", "quantities": [{"quantity": "the free-energy barrier at 25 °C, in kJ/mol, as the largest rise from the separate reactants, their complex or an intermediate", "methods_and_checks": ["Each cluster is a free molecule, whose name gives the bond that breaks after a dash, or as atoms 1 and 2 of its SMILES, and one step's rate isn't a film's etch rate. The functionals' values are def2-TZVPD single points by PySCF 2.15.1, in SMD water unless another continuum is named, on B3LYP-D4's structures, which a learned potential proposed, and with B3LYP-D4's vibrations. Any CCSD(T) is Psi4 1.11's DLPNO, with MP2's correction to the basis limit and ωB97M-V's solvation. The separate reactants are the cluster alone, and the etchant with its waters, each at 1 mol/L but for water, which is pure. Every method's barrier is along the path whose top is the lowest found by ωB97M-V, though it may start from a minimum beside that path, and every method's highest free energy is on that same path, which needn't be the lowest by the other methods. These calculations missed their check against measurements. ωB97M-V's barriers are 13 kJ/mol (17%) off on average for molecules in water, and order 49 of 53 clearly different pairs rightly, but its differences are about as far off as the measured ones are large. Against films' etch rates it's 27 kJ/mol (30%) off for Si, Ge and their compounds, and 44 (54%) too low for metals' oxides. It orders only 24 of 35 clear pairs of films rightly, and wrongly makes nitride faster than silica in dilute HF, and Ge slower than Si in H₂O₂."], "members": [{"member": "SiF₃–H", "note": "Associative. Its record lists a doubt.", "ωB97M-V": 39.4, "PBE0-D3(BJ)": 38.9, "r²SCAN-D4": 32.8, "LC-ωPBE-D3(BJ)": 42.7, "CCSD(T)": 44.5, "ωB97M-V in C-PCM": 39.6}, {"member": "Si(SiH₃)F₂–H", "note": "Associative.", "ωB97M-V": 39.4, "PBE0-D3(BJ)": 39.8, "r²SCAN-D4": 29.4, "LC-ωPBE-D3(BJ)": 50.0, "CCSD(T)": 55.7, "ωB97M-V in C-PCM": 40.5}, {"member": "Si(SiH₃)₃–H", "note": "Associative.", "ωB97M-V": 93.2, "PBE0-D3(BJ)": 92.4, "r²SCAN-D4": 82.2, "LC-ωPBE-D3(BJ)": 98.9, "CCSD(T)": 108.0, "ωB97M-V in C-PCM": 96.6}], "agreement": {"margin": 4.0, "all methods": {"on_each_member's_sign": {"agree": 3, "disagree": 0}, "on_each_pair's_order": {"agree": 2, "disagree": 0, "too_close_to_tell": 1}}, "PBE0-D3(BJ) against ωB97M-V": {"on_each_member's_sign": {"agree": 3, "disagree": 0}, "on_each_pair's_order": {"agree": 2, "disagree": 0, "too_close_to_tell": 1}, "mean_difference": -0.3, "mean_absolute_difference_as_percent_of_the_mean_size": 1.0, "mean_absolute_difference_in_changes_between_members_as_percent_of_their_mean_size": 2.2}, "r²SCAN-D4 against ωB97M-V": {"on_each_member's_sign": {"agree": 3, "disagree": 0}, "on_each_pair's_order": {"agree": 2, "disagree": 0, "too_close_to_tell": 1}, "mean_difference": -9.2, "mean_absolute_difference_as_percent_of_the_mean_size": 16.0, "mean_absolute_difference_in_changes_between_members_as_percent_of_their_mean_size": 8.2}, "LC-ωPBE-D3(BJ) against ωB97M-V": {"on_each_member's_sign": {"agree": 3, "disagree": 0}, "on_each_pair's_order": {"agree": 2, "disagree": 0, "too_close_to_tell": 1}, "mean_difference": 6.53, "mean_absolute_difference_as_percent_of_the_mean_size": 11.4, "mean_absolute_difference_in_changes_between_members_as_percent_of_their_mean_size": 13.6}, "CCSD(T) against ωB97M-V": {"on_each_member's_sign": {"agree": 3, "disagree": 0}, "on_each_pair's_order": {"agree": 2, "disagree": 0, "too_close_to_tell": 1}, "mean_difference": 12.1, "mean_absolute_difference_as_percent_of_the_mean_size": 21.0, "mean_absolute_difference_in_changes_between_members_as_percent_of_their_mean_size": 20.8}, "ωB97M-V in C-PCM against ωB97M-V": {"on_each_member's_sign": {"agree": 3, "disagree": 0}, "on_each_pair's_order": {"agree": 2, "disagree": 0, "too_close_to_tell": 1}, "mean_difference": 1.57, "mean_absolute_difference_as_percent_of_the_mean_size": 2.7, "mean_absolute_difference_in_changes_between_members_as_percent_of_their_mean_size": 5.9}}}, {"quantity": "the path's highest free energy above the separate reactants at 25 °C, in kJ/mol", "methods_and_checks": ["Each cluster is a free molecule, whose name gives the bond that breaks after a dash, or as atoms 1 and 2 of its SMILES, and one step's rate isn't a film's etch rate. The functionals' values are def2-TZVPD single points by PySCF 2.15.1, in SMD water unless another continuum is named, on B3LYP-D4's structures, which a learned potential proposed, and with B3LYP-D4's vibrations. Any CCSD(T) is Psi4 1.11's DLPNO, with MP2's correction to the basis limit and ωB97M-V's solvation. The separate reactants are the cluster alone, and the etchant with its waters, each at 1 mol/L but for water, which is pure. Every method's barrier is along the path whose top is the lowest found by ωB97M-V, though it may start from a minimum beside that path, and every method's highest free energy is on that same path, which needn't be the lowest by the other methods. These calculations missed their check against measurements. ωB97M-V's barriers are 13 kJ/mol (17%) off on average for molecules in water, and order 49 of 53 clearly different pairs rightly, but its differences are about as far off as the measured ones are large. Against films' etch rates it's 27 kJ/mol (30%) off for Si, Ge and their compounds, and 44 (54%) too low for metals' oxides. It orders only 24 of 35 clear pairs of films rightly, and wrongly makes nitride faster than silica in dilute HF, and Ge slower than Si in H₂O₂."], "members": [{"member": "SiF₃–H", "ωB97M-V": 39.4, "PBE0-D3(BJ)": 38.9, "r²SCAN-D4": 32.8, "LC-ωPBE-D3(BJ)": 42.7, "CCSD(T)": 44.5, "ωB97M-V in C-PCM": 39.6}, {"member": "Si(SiH₃)F₂–H", "ωB97M-V": 39.4, "PBE0-D3(BJ)": 39.8, "r²SCAN-D4": 27.5, "LC-ωPBE-D3(BJ)": 50.0, "CCSD(T)": 55.7, "ωB97M-V in C-PCM": 40.5}, {"member": "Si(SiH₃)₃–H", "ωB97M-V": 93.2, "PBE0-D3(BJ)": 92.4, "r²SCAN-D4": 82.2, "LC-ωPBE-D3(BJ)": 98.9, "CCSD(T)": 108.0, "ωB97M-V in C-PCM": 96.6}], "agreement": {"margin": 4.0, "all methods": {"on_each_member's_sign": {"agree": 3, "disagree": 0}, "on_each_pair's_order": {"agree": 2, "disagree": 1}}, "PBE0-D3(BJ) against ωB97M-V": {"on_each_member's_sign": {"agree": 3, "disagree": 0}, "on_each_pair's_order": {"agree": 2, "disagree": 0, "too_close_to_tell": 1}, "mean_difference": -0.3, "mean_absolute_difference_as_percent_of_the_mean_size": 1.0, "mean_absolute_difference_in_changes_between_members_as_percent_of_their_mean_size": 2.2}, "r²SCAN-D4 against ωB97M-V": {"on_each_member's_sign": {"agree": 3, "disagree": 0}, "on_each_pair's_order": {"agree": 2, "disagree": 0, "too_close_to_tell": 1}, "mean_difference": -9.83, "mean_absolute_difference_as_percent_of_the_mean_size": 17.2, "mean_absolute_difference_in_changes_between_members_as_percent_of_their_mean_size": 9.9}, "LC-ωPBE-D3(BJ) against ωB97M-V": {"on_each_member's_sign": {"agree": 3, "disagree": 0}, "on_each_pair's_order": {"agree": 2, "disagree": 0, "too_close_to_tell": 1}, "mean_difference": 6.53, "mean_absolute_difference_as_percent_of_the_mean_size": 11.4, "mean_absolute_difference_in_changes_between_members_as_percent_of_their_mean_size": 13.6}, "CCSD(T) against ωB97M-V": {"on_each_member's_sign": {"agree": 3, "disagree": 0}, "on_each_pair's_order": {"agree": 2, "disagree": 0, "too_close_to_tell": 1}, "mean_difference": 12.1, "mean_absolute_difference_as_percent_of_the_mean_size": 21.0, "mean_absolute_difference_in_changes_between_members_as_percent_of_their_mean_size": 20.8}, "ωB97M-V in C-PCM against ωB97M-V": {"on_each_member's_sign": {"agree": 3, "disagree": 0}, "on_each_pair's_order": {"agree": 2, "disagree": 0, "too_close_to_tell": 1}, "mean_difference": 1.57, "mean_absolute_difference_as_percent_of_the_mean_size": 2.7, "mean_absolute_difference_in_changes_between_members_as_percent_of_their_mean_size": 5.9}}}]}